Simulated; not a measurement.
{"formula": "HfPt5Ge", "space_group": "P4/mmm", "property": "orbital make-up of the electronic states", "method": {"name": "r²SCAN, with Löwdin's projections of the states", "program": "our DFT code", "known_error": "In our tests on 61 crystals, our DFT code and VASP agreed within 0.05 eV on a centre and 1 point on a share nine times in ten, but another choice of orbitals often changes a share by 10 to 60% of itself, and typically moves a centre by 0.1 eV, or by 0.3 for an early metal's d and 0.7 for a metal's p."}, "notes": ["Our DFT code projects the states on free atoms' orbitals, made orthogonal by Löwdin's method, and our own script averages over energy, so counts and shares are approximate.", "A shell's centre is the mean energy of the middle 80% of its filled states, over all its element's atoms, and its marks are the means around their 10% and 90% points. Its count includes its share of the bonds, so a formally empty shell has one too.", "Energies are from the Fermi level, and states are counted down to −12 eV, or −17 for Hf 5d, Ge 4s and Ge 4p. A shell may have gaps between its marks, so its centre is a mean and needn't be a level. Weight in a distant band can pull a mark far out, and the centre too.", "Densities of states are of both spins, and are converged to about 5%, except beside narrow peaks and in dips. Those at the Fermi level are averaged over about 0.1 eV, so beside a steep edge they take in its tail.", "The rest of the states lies in shells that aren't named, such as most elements' outer s, or in no orbital, as between the atoms. Most metals' empty p shells aren't projected on, so their neighbours' counts and shares take in part of that weight.", "These states are calculated without spin–orbit coupling, which would split Hf 5d and Pt 5d."], "values": {"filled_shells": {"Hf 5d": {"electrons_per_atom": 2.9, "centre_eV": -4.48, "lower_mark_eV": -7.0, "upper_mark_eV": -2.0}, "Pt 5d": {"electrons_per_atom": 9.0, "centre_eV": -4.22, "lower_mark_eV": -6.5, "upper_mark_eV": -2.0}, "Ge 4s": {"electrons_per_atom": 1.4, "centre_eV": -10.64, "lower_mark_eV": -12.1, "upper_mark_eV": -4.1}, "Ge 4p": {"electrons_per_atom": 2.9, "centre_eV": -5.37, "lower_mark_eV": -8.0, "upper_mark_eV": -1.9}}, "states_at_the_fermi_level_per_eV_per_atom": 0.12, "mean_states_per_eV_per_atom_in_ranges_from_the_fermi_level": {"−1.5 to 0 eV": 0.26, "−0.3 to 0 eV": 0.076, "0 to 0.3 eV": 0.32, "0 to 1.5 eV": 0.55}, "shares_at_the_fermi_level_percent": {"Pt 5d": 47, "Ge 4p": 18, "Hf 5d": 7, "Ge 4s": 3, "the rest": 25}, "states_at_the_fermi_level_per_eV_per_atom_of_its_element": {"Hf 5d": 0.057, "Pt 5d": 0.078, "Ge 4s": 0.029, "Ge 4p": 0.15}}, "structure": {"cell": {"a": 4.029, "c": 7.017}, "sites": [["Hf", "1a", 0, 0, 0], ["Pt", "1c", 0.5, 0.5, 0], ["Pt", "4i", 0, 0.5, 0.2807], ["Ge", "1d", 0.5, 0.5, 0.5]], "relaxed_in": "r²SCAN", "starting_structure": "a guess, made by putting other elements into another crystal's structure, and relaxing or resizing it with learned potentials"}, "ground_state": {"method": "r²SCAN", "program": "our DFT code", "energy_above_hull_meV_per_atom": 0, "magnetic_order": "none"}, "notes_on_the_results": {"notes": ["Within 1.5 eV of the Fermi level the density of states, per eV and atom and averaged over about 0.1 eV, is highest (0.76) at +0.75 eV. Within 1.5 eV of the Fermi level it is lowest (0.064) at −0.35 eV."]}, "run_times": {"this_property": ["Our DFT code, r²SCAN single point with density of states (7 atoms, 405 k-points, 2,560-point k-mesh for the density of states): 44 s on 4 vCPUs (AMD EPYC)."]}}